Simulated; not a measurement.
{"material": "Pnma Sb₂Se₃(100) on Cmc2₁ Ca₃Ti₂O₇(100)", "family": "junctions of semiconductors and insulators", "design": {"substrate": "Ca3Ti2O7", "film": "Sb2Se3", "fit": 1}, "method": "One abrupt interface between two stoichiometric slabs in vacuum, at 0 K, with the film strained to the substrate. Each crystal was relaxed beforehand in r²SCAN+rVV10 in VASP. The learned potential PET-MAD ranked its faces and endings, and with D3 chose the arrangement, and but for a ferromagnet set the film's thinning and inner displacements and each slab's far face, which DFT holds as they are. r²SCAN+rVV10 in our DFT code (PAW, 480 eV, dipole correction) relaxed up to 6 Å on each side of the interface, and the same atoms of each slab alone, for up to three pairs of endings. The values are those of the pair with the highest work of separation less what its two cuts cost in the potential. Band edges are those of the unstrained bulk crystals in HSE06, plus any spin–orbit shift from r²SCAN in VASP, lined up by the atoms' potentials in each slab's middle, and followed to the interface along any field there.", "check_against_measurements": {"summary": "The valence offsets were compared with published measurements on 103 pairs, whatever face was measured, and the conduction offsets on 40, many of them derived from measured gaps. They were 0.91 and 0.93 eV off (root mean square). Half of the valence offsets were within 0.38 eV, but 19 missed by over 1 eV, and the worst by 3.9 eV. Sorted afterwards, those with a face that is said to be made neutral by a partly filled plane, or with a warning of a field, did no better than predicting no change, and those with a gap of over 6 eV were about 1.2 eV off. The work and the dipole are unchecked. About a fifth of the library was added after this comparison: most of its magnets, ordered alloys and semimetals, every crystal of over 24 atoms, and those with Pr, Nd or a noble gas.", "properties": {"valence offset": {"bar": "missed, with a mean error in a change of 0.92 eV, against a bar of 0.35 and 1.76 for predicting no change", "least_change_taken_as_resolved": "0.95 eV"}, "conduction offset": {"bar": "missed, with a mean error in a change of 0.70 eV, against a bar of 0.35 and 1.42 for predicting no change", "least_change_taken_as_resolved": "0.95 eV"}}}, "known_limit": "Our DFT code often warns that a k-mesh, which is shifted off Γ, lacks the crystal's symmetry. For 107 bulk crystals with that warning, the HSE06 gaps were within 0.1 eV of VASP's. Its effect on the slabs is untested.", "warnings": ["Nothing tests whether the two crystals would react, or whether this interface could be grown. Other faces, endings or oxygen contents can give very different values."], "substrate": {"formula": "Ca3Ti2O7", "space_group": "Cmc2_1", "lattice_lengths_A": [19.41, 5.4, 5.436], "face": "(100)", "cells_in_the_ending": 1, "outer_planes_before_relaxing": "Ca₂O₂, Ti₂O₂ at 1.8 Å, O₂ at 2.2 Å", "hse06_gap_eV": 4.03, "spin_orbit_coupling_included": false, "bare_ionisation_energy_eV": 5.39, "bare_electron_affinity_eV": 1.36}, "film": {"formula": "Sb2Se3", "space_group": "Pnma", "lattice_lengths_A": [11.993, 3.991, 11.636], "face": "(100)", "cells_in_the_ending": 1, "outer_planes_before_relaxing": "Se, SbSe at 0.9 Å, SbSe at 2.0 Å, SbSe at 3.0 Å", "hse06_gap_eV": 1.34, "spin_orbit_coupling_included": true, "bare_ionisation_energy_eV": 5.42, "bare_electron_affinity_eV": 4.08}, "fit": "2 cells of Sb₂Se₃(100) on 3 of Ca₃Ti₂O₇(100), with [010] along [011], in 88.1 Å² and 224 atoms; the film is strained by −1.2% and −4.1% in the plane and +2.9% along its normal", "values": {"valence_offset_eV": 0.37, "conduction_offset_eV": -2.32, "work_of_separation_J_per_m2": 0.33, "shortest_distance_across_A": 2.93, "interface_dipole_eV": 0.4, "alignment": "straddling (type I), with the lower conduction edge in Sb₂Se₃ and the higher valence edge in Sb₂Se₃"}, "standard_errors": {}, "definitions": {"valence_offset_eV": "The film's valence edge less the substrate's.", "conduction_offset_eV": "The film's conduction edge less the substrate's.", "work_of_separation_J_per_m2": "The energy to part the interface into two relaxed slabs, with the film still strained.", "shortest_distance_across_A": "The shortest distance between an atom of the substrate and one of the film.", "interface_dipole_eV": "How far joining raises the film's levels against the substrate's, from where a common vacuum level puts them."}, "search": ["the learned potential PET-MAD, with D3's dispersion, relaxed 32 placings, and has a work of separation of 0.47 J/m² for this one", "Ca₃Ti₂O₇ ends, before relaxing and in one cell of its face, in Ca₂O₂, Ti₂O₂ at 1.8 Å, O₂ at 2.2 Å", "Sb₂Se₃ ends, before relaxing and in one cell of its face, in Se, SbSe at 0.9 Å, SbSe at 2.0 Å, SbSe at 3.0 Å"], "other_endings": [], "bonding": "shortest distance across 2.93 Å (Se–O, the film's atom first); contacts within 1.17 times their covalent radii and 0.7 Å of both atoms' shortest: Se–Ca 6.8 per nm² at 3.13–3.43 Å, Sb–Ca 1.1 per nm² at 3.66 Å", "structure": {"cell_A": [[5.4, 5.436, 0.0], [-10.799, 5.436, 0.0], [0.0, 0.0, 57.6]], "symbols": "O O Ca Ca O O Ti Ti O O Ca Ca O O O O Ti Ti O O Ca Ca O O O O Ca Ca O O Ti Ti O O Ca Ca O O O O Ti Ti O O Ca Ca O O O O Ca Ca O O Ti Ti O O Ca Ca O O O O Ti Ti O O Ca Ca O O O O Ca Ca O O Ti Ti O O Ca Ca O O O O Ti Ti O O Ca Ca O O O O Ca Ca O O Ti Ti O O Ca Ca O O O O Ti Ti O O Ca Ca O O O O Ca Ca O O Ti Ti O O Ca Ca O O O O Ti Ti O O Ca Ca O O Se Sb Se Se Sb Sb Se Se Sb Se Se Sb Se Se Sb Sb Se Se Sb Se Se Sb Se Se Sb Sb Se Se Sb Se Se Sb Se Se Sb Sb Se Se Sb Se Se Sb Se Se Sb Sb Se Se Sb Se Se Sb Se Se Sb Sb Se Se Sb Se Se Sb Se Se Sb Sb Se Se Sb Se Se Sb Se Se Sb Sb Se Se Sb Se", "substrate_atoms": 144, "positions_from_the_learned_potential_A": [[-3.7, 8.22, 7.05], [-1.69, 5.5, 7.05], [-3.94, 5.89, 7.26], [-1.45, 8.62, 7.27], [-5.15, 9.96, 8.68], [-0.25, 7.24, 8.68], [-4.05, 8.41, 8.91], [-1.35, 5.7, 8.91], [-2.94, 6.73, 9.21], [-7.85, 4.01, 9.21], [-1.36, 8.17, 10.87], [-4.04, 5.44, 10.87], [-0.97, 5.73, 10.86], [-4.43, 8.44, 10.86], [-7.89, 4.06, 12.48], [-2.91, 6.78, 12.48], [-1.35, 5.66, 12.78], [-4.05, 8.38, 12.78], [-0.21, 7.2, 13.01], [-5.19, 9.92, 13.01], [-1.39, 8.56, 14.49], [-4.01, 5.84, 14.49], [-1.69, 5.54, 14.68], [-3.71, 8.26, 14.68], [-1.01, 8.26, 16.72], [-4.39, 5.54, 16.72], [-1.31, 5.84, 16.91], [-4.09, 8.56, 16.91], [-7.89, 4.49, 18.38], [-2.91, 7.2, 18.38], [-1.35, 8.38, 18.62], [-4.05, 5.66, 18.62], [-0.21, 6.78, 18.92], [-5.19, 9.5, 18.92], [-4.06, 8.17, 20.54], [-1.35, 5.44, 20.54], [-3.68, 5.73, 20.54], [-1.74, 8.44, 20.55], [-5.14, 9.46, 22.15], [-0.25, 6.71, 22.18], [-4.06, 5.7, 22.52], [-1.35, 8.41, 22.53], [-2.97, 7.24, 22.77], [-7.84, 4.52, 22.78], [-4.15, 8.7, 24.19], [-1.23, 5.85, 24.14], [-4.42, 5.42, 24.34], [-0.94, 8.13, 24.35], [1.7, 2.78, 7.05], [-7.09, 5.5, 7.05], [-9.34, 5.89, 7.26], [-6.85, 8.62, 7.27], [0.25, 4.52, 8.68], [-5.65, 7.24, 8.68], [1.35, 2.98, 8.91], [-6.75, 5.7, 8.91], [-8.34, 6.73, 9.21], [2.95, 4.01, 9.21], [-6.76, 8.17, 10.87], [-9.44, 5.44, 10.87], [-6.37, 5.73, 10.86], [0.97, 3.01, 10.86], [2.91, 4.06, 12.48], [-8.31, 6.78, 12.48], [-6.75, 5.66, 12.78], [1.35, 2.95, 12.78], [-5.61, 7.2, 13.01], [0.21, 4.49, 13.01], [-6.79, 8.56, 14.49], [-9.41, 5.84, 14.49], [-7.09, 5.54, 14.68], [1.69, 2.82, 14.68], [-6.41, 8.26, 16.72], [-9.79, 5.54, 16.72], [-6.71, 5.84, 16.91], [1.31, 3.12, 16.91], [2.91, 4.49, 18.38], [-8.31, 7.2, 18.38], [-6.75, 8.38, 18.62], [-9.45, 5.66, 18.62], [-5.61, 6.78, 18.92], [0.21, 4.06, 18.92], [1.34, 2.73, 20.54], [-6.72, 5.44, 20.55], [-9.05, 5.73, 20.52], [-7.13, 8.44, 20.51], [0.25, 4.01, 22.2], [-5.65, 6.74, 22.21], [-9.46, 5.72, 22.48], [-6.74, 8.44, 22.48], [-8.35, 7.26, 22.71], [2.97, 4.56, 22.65], [1.26, 3.14, 24.21], [-6.7, 5.98, 24.19], [-9.84, 5.58, 24.3], [-6.44, 8.34, 24.3], [-3.7, 2.78, 7.05], [3.7, 5.5, 7.05], [1.46, 5.89, 7.26], [-1.45, 3.18, 7.27], [-5.15, 4.52, 8.68], [-0.25, 1.8, 8.68], [-4.05, 2.98, 8.91], [4.05, 5.7, 8.91], [2.46, 6.73, 9.21], [-2.45, 4.01, 9.21], [-1.36, 2.73, 10.87], [1.36, 5.44, 10.87], [4.43, 5.73, 10.86], [-4.43, 3.01, 10.86], [-2.49, 4.06, 12.48], [2.49, 6.78, 12.48], [4.05, 5.66, 12.78], [-4.05, 2.95, 12.78], [-0.21, 1.77, 13.01], [-5.19, 4.49, 13.01], [-1.39, 3.12, 14.49], [1.39, 5.84, 14.49], [3.71, 5.54, 14.68], [-3.71, 2.82, 14.68], [-1.01, 2.82, 16.72], [1.01, 5.54, 16.72], [4.09, 5.84, 16.91], [-4.09, 3.12, 16.91], [-2.49, 4.49, 18.38], [-2.91, 1.77, 18.38], [-1.35, 2.95, 18.62], [1.35, 5.66, 18.62], [-0.21, 1.34, 18.92], [-5.19, 4.06, 18.92], [-4.07, 2.72, 20.54], [4.05, 5.45, 20.53], [1.72, 5.72, 20.52], [-1.74, 3.02, 20.52], [-5.16, 4.0, 22.18], [-0.25, 1.31, 22.15], [1.35, 5.67, 22.49], [-1.35, 2.96, 22.5], [-2.96, 1.8, 22.7], [-2.45, 4.52, 22.71], [-4.12, 3.14, 24.14], [4.12, 5.87, 24.19], [1.04, 5.49, 24.34], [-1.02, 2.78, 24.34], [-2.41, 1.67, 50.55], [0.15, 1.82, 49.62], [-3.26, 5.23, 49.71], [-7.83, 7.14, 48.4], [-3.69, 2.96, 48.44], [-4.94, 6.97, 47.41], [-0.56, 2.53, 47.24], [-5.21, 4.53, 46.29], [2.16, 2.54, 46.08], [-5.98, 8.02, 45.22], [-3.28, 2.58, 44.24], [-3.21, 5.22, 43.42], [0.15, 1.85, 43.25], [-5.96, 5.25, 42.26], [-2.2, 1.48, 42.03], [-6.22, 8.22, 41.25], [-2.46, 4.45, 41.03], [2.23, 2.42, 40.04], [-5.19, 4.49, 39.88], [-5.14, 7.12, 39.04], [-2.44, 1.69, 38.07], [0.2, 1.78, 37.25], [-3.16, 5.13, 37.08], [-7.86, 7.17, 36.08], [-3.52, 2.79, 35.86], [-4.91, 6.92, 35.09], [-0.55, 2.53, 34.86], [-5.25, 4.57, 33.88], [2.17, 2.5, 33.71], [-5.98, 8.02, 32.88], [-3.33, 2.64, 31.91], [-3.31, 5.3, 31.11], [0.18, 1.84, 30.86], [-5.99, 5.26, 29.85], [-2.22, 1.51, 29.77], [-6.35, 8.34, 28.68], [-2.5, 4.51, 28.73], [2.12, 2.54, 27.42], [-5.14, 4.46, 27.53], [-5.07, 7.07, 26.73], [0.29, 4.38, 50.55], [2.85, 4.54, 49.62], [-0.56, 7.95, 49.71], [-5.13, 9.86, 48.4], [-0.99, 5.68, 48.44], [-7.64, 4.25, 47.41], [2.14, 5.25, 47.24], [-2.51, 7.25, 46.29], [4.86, 5.26, 46.08], [-8.68, 5.3, 45.22], [-0.58, 5.3, 44.24], [-0.51, 7.94, 43.42], [2.85, 4.57, 43.25], [-3.26, 7.97, 42.26], [0.5, 4.2, 42.03], [-8.92, 5.5, 41.25], [0.24, 7.17, 41.03], [4.93, 5.14, 40.04], [-2.49, 7.21, 39.88], [-7.84, 4.4, 39.04], [0.26, 4.4, 38.07], [2.9, 4.49, 37.25], [-0.46, 7.85, 37.08], [-5.16, 9.89, 36.08], [-0.83, 5.51, 35.86], [-7.61, 4.21, 35.09], [2.15, 5.25, 34.86], [-2.55, 7.28, 33.88], [4.87, 5.22, 33.71], [-8.68, 5.3, 32.88], [-0.64, 5.34, 31.92], [-0.6, 8.02, 31.09], [2.84, 4.57, 30.88], [-3.28, 8.0, 29.86], [0.45, 4.25, 29.77], [-9.05, 5.63, 28.59], [0.22, 7.22, 28.72], [4.78, 5.23, 27.46], [-2.41, 7.13, 27.6], [-7.78, 4.35, 26.62]], "relaxed_positions_A": [[-3.7, 8.22, 7.05], [-1.69, 5.5, 7.05], [-3.94, 5.89, 7.26], [-1.45, 8.62, 7.27], [-5.15, 9.96, 8.68], [-0.25, 7.24, 8.68], [-4.05, 8.41, 8.91], [-1.35, 5.7, 8.91], [-2.94, 6.73, 9.21], [-7.85, 4.01, 9.21], [-1.36, 8.17, 10.87], [-4.04, 5.44, 10.87], [-0.97, 5.73, 10.86], [-4.43, 8.44, 10.86], [-7.89, 4.06, 12.48], [-2.91, 6.78, 12.48], [-1.35, 5.66, 12.78], [-4.05, 8.38, 12.78], [-0.21, 7.2, 13.01], [-5.19, 9.92, 13.01], [-1.39, 8.56, 14.49], [-4.01, 5.84, 14.49], [-1.69, 5.54, 14.68], [-3.71, 8.26, 14.68], [-1.01, 8.26, 16.72], [-4.39, 5.54, 16.72], [-1.31, 5.84, 16.91], [-4.09, 8.56, 16.91], [-7.89, 4.49, 18.38], [-2.91, 7.2, 18.38], [-1.35, 8.38, 18.62], [-4.05, 5.66, 18.62], [-0.21, 6.78, 18.92], [-5.19, 9.5, 18.92], [-4.07, 8.15, 20.53], [-1.34, 5.44, 20.53], [-3.68, 5.73, 20.57], [-1.74, 8.43, 20.57], [-5.14, 9.47, 22.15], [-0.25, 6.72, 22.19], [-4.04, 5.68, 22.51], [-1.36, 8.4, 22.52], [-2.97, 7.23, 22.78], [-7.85, 4.52, 22.78], [-4.16, 8.7, 24.14], [-1.21, 5.83, 24.14], [-4.43, 5.41, 24.4], [-0.96, 8.13, 24.39], [1.7, 2.78, 7.05], [-7.09, 5.5, 7.05], [-9.34, 5.89, 7.26], [-6.85, 8.62, 7.27], [0.25, 4.52, 8.68], [-5.65, 7.24, 8.68], [1.35, 2.98, 8.91], [-6.75, 5.7, 8.91], [-8.34, 6.73, 9.21], [2.95, 4.01, 9.21], [-6.76, 8.17, 10.87], [-9.44, 5.44, 10.87], [-6.37, 5.73, 10.86], [0.97, 3.01, 10.86], [2.91, 4.06, 12.48], [-8.31, 6.78, 12.48], [-6.75, 5.66, 12.78], [1.35, 2.95, 12.78], [-5.61, 7.2, 13.01], [0.21, 4.49, 13.01], [-6.79, 8.56, 14.49], [-9.41, 5.84, 14.49], [-7.09, 5.54, 14.68], [1.69, 2.82, 14.68], [-6.41, 8.26, 16.72], [-9.79, 5.54, 16.72], [-6.71, 5.84, 16.91], [1.31, 3.12, 16.91], [2.91, 4.49, 18.38], [-8.31, 7.2, 18.38], [-6.75, 8.38, 18.62], [-9.45, 5.66, 18.62], [-5.61, 6.78, 18.92], [0.21, 4.06, 18.92], [1.33, 2.73, 20.53], [-6.72, 5.43, 20.55], [-9.04, 5.73, 20.54], [-7.13, 8.44, 20.53], [0.25, 4.01, 22.21], [-5.64, 6.74, 22.21], [-9.46, 5.72, 22.47], [-6.75, 8.44, 22.46], [-8.35, 7.26, 22.71], [2.97, 4.56, 22.65], [1.26, 3.14, 24.2], [-6.7, 5.98, 24.14], [-9.84, 5.58, 24.3], [-6.45, 8.34, 24.3], [-3.7, 2.78, 7.05], [3.7, 5.5, 7.05], [1.46, 5.89, 7.26], [-1.45, 3.18, 7.27], [-5.15, 4.52, 8.68], [-0.25, 1.8, 8.68], [-4.05, 2.98, 8.91], [4.05, 5.7, 8.91], [2.46, 6.73, 9.21], [-2.45, 4.01, 9.21], [-1.36, 2.73, 10.87], [1.36, 5.44, 10.87], [4.43, 5.73, 10.86], [-4.43, 3.01, 10.86], [-2.49, 4.06, 12.48], [2.49, 6.78, 12.48], [4.05, 5.66, 12.78], [-4.05, 2.95, 12.78], [-0.21, 1.77, 13.01], [-5.19, 4.49, 13.01], [-1.39, 3.12, 14.49], [1.39, 5.84, 14.49], [3.71, 5.54, 14.68], [-3.71, 2.82, 14.68], [-1.01, 2.82, 16.72], [1.01, 5.54, 16.72], [4.09, 5.84, 16.91], [-4.09, 3.12, 16.91], [-2.49, 4.49, 18.38], [-2.91, 1.77, 18.38], [-1.35, 2.95, 18.62], [1.35, 5.66, 18.62], [-0.21, 1.34, 18.92], [-5.19, 4.06, 18.92], [-4.07, 2.71, 20.54], [4.05, 5.44, 20.52], [1.72, 5.72, 20.53], [-1.74, 3.02, 20.54], [-5.17, 4.0, 22.2], [-0.26, 1.31, 22.15], [1.36, 5.67, 22.48], [-1.35, 2.96, 22.49], [-2.95, 1.81, 22.69], [-2.46, 4.52, 22.72], [-4.13, 3.12, 24.13], [4.11, 5.88, 24.18], [1.06, 5.49, 24.35], [-1.02, 2.79, 24.35], [-2.36, 1.66, 50.47], [0.2, 1.82, 49.54], [-3.21, 5.23, 49.63], [-7.78, 7.14, 48.33], [-3.64, 2.96, 48.36], [-4.9, 6.97, 47.34], [-0.52, 2.53, 47.17], [-5.16, 4.53, 46.22], [2.2, 2.54, 46.01], [-5.94, 8.02, 45.14], [-3.23, 2.58, 44.17], [-3.17, 5.22, 43.34], [0.19, 1.85, 43.17], [-5.91, 5.25, 42.18], [-2.15, 1.48, 41.96], [-6.17, 8.22, 41.17], [-2.42, 4.45, 40.96], [2.28, 2.42, 39.97], [-5.15, 4.49, 39.8], [-5.09, 7.11, 38.97], [-2.39, 1.68, 37.99], [0.25, 1.77, 37.18], [-3.12, 5.13, 37.01], [-7.82, 7.17, 36.01], [-3.48, 2.79, 35.78], [-4.86, 6.92, 35.01], [-0.51, 2.53, 34.79], [-5.21, 4.56, 33.81], [2.22, 2.5, 33.63], [-5.94, 8.02, 32.8], [-3.27, 2.61, 31.86], [-3.25, 5.27, 31.01], [0.21, 1.84, 30.85], [-5.92, 5.23, 29.75], [-2.16, 1.48, 29.72], [-6.31, 8.33, 28.71], [-2.44, 4.48, 28.65], [2.18, 2.51, 27.43], [-5.13, 4.53, 27.36], [-5.06, 7.13, 26.69], [0.34, 4.38, 50.47], [2.9, 4.54, 49.54], [-0.51, 7.95, 49.63], [-5.08, 9.86, 48.33], [-0.94, 5.67, 48.36], [-7.6, 4.25, 47.34], [2.18, 5.25, 47.17], [-2.46, 7.24, 46.22], [4.9, 5.25, 46.01], [-8.64, 5.3, 45.14], [-0.54, 5.3, 44.17], [-0.47, 7.93, 43.34], [2.89, 4.57, 43.17], [-3.21, 7.97, 42.18], [0.55, 4.19, 41.96], [-8.87, 5.5, 41.17], [0.28, 7.17, 40.96], [4.98, 5.14, 39.97], [-2.45, 7.2, 39.8], [-7.79, 4.4, 38.97], [0.31, 4.4, 37.99], [2.95, 4.49, 37.18], [-0.42, 7.84, 37.01], [-5.12, 9.88, 36.01], [-0.78, 5.51, 35.78], [-7.56, 4.2, 35.01], [2.19, 5.24, 34.79], [-2.51, 7.28, 33.81], [4.92, 5.22, 33.63], [-8.64, 5.3, 32.8], [-0.59, 5.33, 31.86], [-0.54, 8.01, 31.0], [2.87, 4.58, 30.89], [-3.21, 7.97, 29.79], [0.5, 4.24, 29.71], [-9.01, 5.62, 28.62], [0.27, 7.2, 28.65], [4.84, 5.21, 27.46], [-2.36, 7.16, 27.49], [-7.78, 4.37, 26.59]], "largest_force_eV_per_A": 0.058}, "run_times": ["structure search with the learned potential PET-MAD and D3 (224 atoms): 387 s on 16 vCPUs (AMD EPYC).", "r²SCAN+rVV10 potentials and edges of a bulk crystal in our DFT code, 2 runs (20 to 24 atoms): 9 to 27 s each on 16 vCPUs (AMD EPYC).", "HSE06 band edges of a bulk crystal in our DFT code (24 atoms): 19 s on 60 vCPUs (AMD EPYC).", "HSE06 band edges of a bulk crystal in our DFT code (20 atoms): 43 s on 16 vCPUs (AMD EPYC).", "r²SCAN+rVV10 relaxation of a slab in our DFT code, 3 runs (80 to 224 atoms): 76 to 2,224 s each on 16 vCPUs (AMD EPYC).", "r²SCAN+rVV10 single point of a slab in our DFT code, 3 runs (80 to 224 atoms): 68 to 854 s each on 16 vCPUs (AMD EPYC)."]}